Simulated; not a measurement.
{"formula": "CaAu2P4", "space_group": "Fddd", "property": "plasma frequency and Fermi velocity", "method": {"name": "r²SCAN", "program": "The DFT code and BoltzTraP2 26.3.1", "known_error": "In our tests on 28 metals, its plasma frequencies missed the measured ones by 13% in the median and were mostly too high, most of all in the magnets Fe and FeSn, at 1.7 and 2.6 times the measured."}, "notes": ["BoltzTraP2 interpolated the bands from 334 irreducible k-points. The sums over the Fermi surface are at 300 K, without spin–orbit coupling. The plasma frequency is Drude's, unscreened. All electrons are taken to have one mean free path λ, which isn't calculated. Correlations that make electrons heavier are left out.", "The remaining notes are on the crystal's structure and ground state.", "The ground state's two gaps alone don't show whether spin–orbit coupling has inverted the bands."], "caution": "Some of these results are doubtful; see the notes after them.", "structure": {"origin_choice": 2, "cell": {"a": 5.674, "b": 9.625, "c": 22.128}, "sites": [["Ca", "8a", 0.125, 0.125, 0.125], ["Au", "16g", 0.125, 0.125, 0.3035], ["P", "32h", 0.0437, 0.0196, 0.5482]], "relaxed_in": "r²SCAN", "starting_structure": "a guess, made by putting other elements into another crystal's structure, and relaxing or resizing it with learned potentials"}, "values": {"plasma_frequency_eV": 0.32, "rms_fermi_velocity_1e5_m_per_s": 2.1, "resistivity_times_mean_free_path_1e-16_ohm_m2": null, "lowest_plasma_frequency_eV": 0.31, "highest_plasma_frequency_eV": 0.33, "resistivity_times_mean_free_path_along_best_axis_1e-16_ohm_m2": 979, "resistivity_times_mean_free_path_along_worst_axis_1e-16_ohm_m2": null}, "ground_state": {"method": "r²SCAN", "program": "dft", "energy_above_hull_meV_per_atom": 75, "magnetic_order": "none"}, "notes_on_the_results": {"notes": ["The plasma frequency is 0.33 eV along b, 0.32 along a and 0.31 along c, with a root mean square of 0.32. On their own k-mesh, these sums have 0.019 states per eV and atom at the Fermi level.", "The resistivity times λ is 979 × 10⁻¹⁶ Ω m² along b, 1100 along a and 1400 along c, with a harmonic mean of 1100. A product of over 999 isn't given as a value, since it is only rough, and the k-mesh's noise can make it far too low.", "In this method it has few carriers, whose number rests on a slight overlap of the bands, so these figures are only rough.", "The remaining notes are on the crystal's structure and ground state.", "The ground state's bands, in r²SCAN, touch or overlap only slightly, and that functional can close a real gap."]}, "run_times": {"this_property": ["r²SCAN single point with band energies, 5 runs (14 atoms, 147 k-points): from 15 s (bands at 60 k-points) to 35 s (bands at 320 k-points) on 16 vCPUs (AMD EPYC), summing to 1.9 min.", "BoltzTraP2, band interpolation and Boltzmann transport, 3 runs (14 atoms): from 3 s (3 bands, 60 irreducible k-points) to 4 s (4 bands, 334 irreducible k-points) on 4 vCPUs (AMD EPYC), summing to 10 s.", "Together these used 30 vCPU-minutes."]}}